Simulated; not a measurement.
{"material": "Hf0.5Zr0.5O2 with Si on 12.5% of the cation sites, as a (111) film at 0% biaxial strain", "wanted": "its permittivity, stiffness and piezoelectric constants", "method": "Plane-wave PAW r²SCAN+rVV10 relaxations, in a cell of 96 sites, from starts that the learned potential PET-MAD proposed.", "no_result": "No stress-free polar phase was found for this composition, so there was no plane from which to strain a film.", "run_times": ["one phase's search with PET-MAD, and its r²SCAN+rVV10 relaxations, 3 runs (96 atoms): 491 to 723 s each on 4 vCPUs (AMD EPYC).", "one phase's search with PET-MAD, and its r²SCAN+rVV10 relaxations, 3 runs (96 atoms): 288 to 661 s each on 8 vCPUs (AMD EPYC)."]}